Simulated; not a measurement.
{"property": "how strain changes a point defect's energies", "host": "monoclinic HfO2", "formula": "HfO2", "defect": "C on a site of O paired with an interstitial H", "symbol": "C_O–H_i", "method": "Plane-wave PAW DFT, in a supercell of 144 sites with one k-point away from Γ, Gaussian smearing of 0.01 eV and no symmetry, at 0 K and without vibrations, dispersion or spin–orbit coupling. Each charge starts from its own lowest site, structure and spin, which a search of many sites, rebonded shapes and random moves had found in r²SCAN and HSE06, without strain and with an older build. HSE06 relaxed the atoms to 0.005 eV/Å without strain, and to 0.01 at each strain of the series. DD-r²SCAN and r²SCAN each moved the atoms again, without strain. Each method has its own lattice and elastic constants, and its cutoff's middle is 510 eV in HSE06, 570 eV in DD-r²SCAN and 570 eV in r²SCAN. DD-r²SCAN is a dielectric-dependent global hybrid on r²SCAN, whose 22.0% of exact exchange is the inverse of r²SCAN's optical permittivity. Each relaxed cell was searched for lower electronic states. A strained one starts from the unstrained structure and magnetic order, so another form may come lower under strain. Dipoles come from the stress less the perfect supercell's, averaged over the defect's own symmetry. Charged formation energies have Kumagai and Oba's correction, with r²SCAN's static permittivity and its slope in the strain. Their dipoles take the band edge's own slope, in place of the program's estimated offset.", "known_error": "Against measurements, and as a share of their mean size, HSE06 missed the volumes of 12 dopants in Si, Ge, GaAs and diamond by 20% on average, the pressure shifts of 16 levels in Si, Ge, GaAs and InP by 19%, and the traceless dipoles of 6 defects in Si and diamond by 26%, with every clear sign right. Most of those levels' shifts are largely the band's own. No other host was checked, and so no oxide or nitride.", "definitions": "Strain and stress are positive in tension. The conventional cell's a lies along x and its b in the plane of x and y, and tensors are listed as xx, yy, zz, yz, xz and xy. The elastic dipole is minus the formation energy's slope in the strain, with the atoms' chemical potentials fixed. The relaxation volume is that energy's slope in the pressure, where 1 Å³ is 6.24 meV/GPa. It's the crystal's change of volume at a fixed number of sites. An atom's listed neighbours are only its nearest, and may leave out bonds that are over about a tenth longer. A charged defect's values depend on where its electrons go, and have the Fermi level tied to the valence band's top unless they name the conduction band. Where a strain splits either edge, dipoles and slopes take its mean, while the series takes the highest valence state and the lowest conduction one. Under biaxial strain the crystal is a film on the named plane with a free face, and under uniaxial stress a bar along the named direction with free sides, both by linear elasticity. The values hold only for the printed form and its copies under the host's symmetry. Any form on an unlike site or along an unlike bond wasn't strained, though it can lie close in energy and have slopes of the other sign.", "notes": ["By the search it can also take the charge -3, +5 and +7, at which it wasn't strained."], "host_crystal": {"space_group": "P2_1/c", "a_b_c_Å": {"HSE06": [5.127, 5.174, 5.302], "DD-r²SCAN": [5.102, 5.164, 5.274], "r²SCAN": [5.113, 5.182, 5.295]}, "β_in_HSE06_degrees": 99.6, "volume_per_atom_Å3": {"HSE06": 11.56, "DD-r²SCAN": 11.42, "r²SCAN": 11.53}, "bulk_modulus_GPa": {"HSE06": 209, "DD-r²SCAN": 202, "r²SCAN": 195}, "elastic_constants_in_HSE06_GPa": {"C11": 358, "C12": 180, "C13": 107, "C15": 45, "C22": 421, "C23": 174, "C25": -9, "C33": 305, "C35": 2, "C44": 97, "C46": -11, "C55": 101, "C66": 141}, "band_gap_eV": {"HSE06": 5.72, "DD-r²SCAN": 6.59, "r²SCAN": 4.59}, "gap_under_pressure_meV_per_GPa": {"HSE06": 0.4, "DD-r²SCAN": 7.8, "r²SCAN": 5.4}, "dipole_to_add_per_unit_charge_for_the_conduction_band_in_HSE06_eV": [0.9, 1.7, -2.1, 0.0, -2.7, 0.0]}, "states": [{"charge": 3, "net_spin_μB": 0, "structure_in_HSE06": {"point_group_within_0.1_Å": "1", "in_words": "One C lies between the sites, with 1 H at 1.08 Å and 2 O at 1.42 to 1.44 Å. One H lies between the sites, with 1 C at 1.08 Å. A site of O, which in the perfect crystal has 3 neighbours at a mean 2.08 Å, is empty, with 3 Hf at 2.23 to 2.24 Å from its middle. The host's other largest moves are O by 0.59 Å.", "nearest_atoms_Å": ["C -0.02 0.61 0.14", "H 0.44 0.09 -0.68", "O 1.00 1.25 0.90", "O -0.81 1.66 -0.38", "Hf -2.36 0.38 0.35", "Hf 0.88 -2.34 -0.28", "Hf 0.27 -0.01 2.55"]}, "Bader_charges_and_volumes_in_HSE06": "C +0.50 e and 8.0 Å³; H -0.04 e and 3.3 Å³; the perfect host's Hf +2.77 e and 9.8 Å³; the perfect host's O -1.39 e and 12.5 Å³", "elastic_dipole_eV": {"HSE06": [-0.1, 14.3, 12.2, -1.1, -1.4, 1.5], "DD-r²SCAN": [-1.9, 14.2, 8.4, -1.1, -0.9, 1.6], "r²SCAN": [-0.9, 14.1, 8.9, -1.1, -1.2, 1.6]}, "relaxation_volume_Å3": {"HSE06": 6.0, "DD-r²SCAN": 3.6, "r²SCAN": 4.4}, "relaxation_volume_with_the_Fermi_level_at_the_conduction_band_Å3": {"HSE06": 6.2, "DD-r²SCAN": 7.4, "r²SCAN": 7.1}, "slopes_of_the_formation_energy": {"meV_per_%_of_biaxial_strain": {"(0 0 1)": {"HSE06": -35, "DD-r²SCAN": -46, "r²SCAN": -51}}, "meV_per_%_of_strain_under_uniaxial_stress": {"[1 0 0]": {"HSE06": 64, "DD-r²SCAN": 78, "r²SCAN": 67}}}}, {"charge": 1, "net_spin_μB": 0, "structure_in_HSE06": {"point_group_within_0.1_Å": "1", "in_words": "One H lies between the sites, with 1 C at 1.08 Å. One C lies between the sites, with 1 H at 1.08 Å, 1 O at 1.51 Å and 2 Hf at 2.17 to 2.23 Å. A site of O, which in the perfect crystal has 3 neighbours at a mean 2.08 Å, is empty, with 3 Hf at 2.16 to 2.22 Å from its middle. The host's other largest moves are O by 0.43 Å.", "nearest_atoms_Å": ["H -0.48 0.62 0.41", "C 0.18 -0.23 0.30", "O 0.06 -0.97 1.61", "Hf 2.10 0.73 -0.32", "Hf -1.01 -2.02 -0.01", "Hf -0.50 0.33 -2.65"]}, "Bader_charges_and_volumes_in_HSE06": "H -0.06 e and 3.4 Å³; C -0.56 e and 11.4 Å³", "elastic_dipole_eV": {"HSE06": [5.0, 7.6, 1.1, 1.7, 3.3, 1.3], "DD-r²SCAN": [5.4, 7.9, 1.0, 1.9, 3.4, 1.2], "r²SCAN": [5.5, 7.8, 1.3, 1.8, 3.2, 1.1]}, "relaxation_volume_Å3": {"HSE06": 2.2, "DD-r²SCAN": 1.9, "r²SCAN": 2.2}, "relaxation_volume_with_the_Fermi_level_at_the_conduction_band_Å3": {"HSE06": 2.3, "DD-r²SCAN": 3.1, "r²SCAN": 3.1}, "slopes_of_the_formation_energy": {"meV_per_%_of_biaxial_strain": {"(0 0 1)": {"HSE06": -104, "DD-r²SCAN": -113, "r²SCAN": -110}}, "meV_per_%_of_strain_under_uniaxial_stress": {"[1 0 0]": {"HSE06": -3, "DD-r²SCAN": -4, "r²SCAN": -7}}}}, {"charge": -1, "net_spin_μB": 0, "structure_in_HSE06": {"point_group_within_0.1_Å": "1", "in_words": "One C has 1 H at 1.11 Å and 4 Hf at 2.16 to 2.25 Å, and lies on a site of O, which in the perfect crystal has 4 neighbours at a mean 2.20 Å. One H lies between the sites, with 1 C at 1.11 Å.", "nearest_atoms_Å": ["C -0.46 -0.25 0.19", "H 0.46 0.25 -0.19", "Hf -2.04 -1.34 1.16", "Hf 0.07 1.22 1.71", "Hf 0.51 -1.87 -1.00", "Hf -1.67 0.76 -1.42"]}, "Bader_charges_and_volumes_in_HSE06": "C -1.59 e and 12.4 Å³; H -0.03 e and 3.7 Å³", "elastic_dipole_eV": {"HSE06": [8.7, 8.0, 7.3, 2.5, -0.7, -2.2], "DD-r²SCAN": [9.9, 8.3, 9.2, 2.6, -0.9, -2.4], "r²SCAN": [9.2, 7.8, 8.4, 2.4, -0.7, -2.3]}, "relaxation_volume_Å3": {"HSE06": 6.2, "DD-r²SCAN": 7.7, "r²SCAN": 7.3}, "relaxation_volume_with_the_Fermi_level_at_the_conduction_band_Å3": {"HSE06": 6.2, "DD-r²SCAN": 6.4, "r²SCAN": 6.4}, "slopes_of_the_formation_energy": {"meV_per_%_of_biaxial_strain": {"(0 0 1)": {"HSE06": -102, "DD-r²SCAN": -97, "r²SCAN": -93}}, "meV_per_%_of_strain_under_uniaxial_stress": {"[1 0 0]": {"HSE06": -50, "DD-r²SCAN": -64, "r²SCAN": -58}}}}], "levels": [{"transition": "(+3/+1)", "above_the_valence_band_eV": {"HSE06": 2.56, "DD-r²SCAN": 2.93, "r²SCAN": 1.73}, "growth_of_its_distance_from_the_valence_band_meV_per_GPa": {"HSE06": -12, "DD-r²SCAN": -5, "r²SCAN": -7}, "growth_of_its_distance_from_the_conduction_band_meV_per_GPa": {"HSE06": 12, "DD-r²SCAN": 13, "r²SCAN": 12}}, {"transition": "(+1/-1)", "notes": ["These charges' lowest forms are different centres, on unlike sites. So this level and its shifts hold only if the defect can move from one to the other."], "above_the_valence_band_eV": {"HSE06": 2.88, "DD-r²SCAN": 3.33, "r²SCAN": 2.07}, "growth_of_its_distance_from_the_valence_band_meV_per_GPa": {"HSE06": 12, "DD-r²SCAN": 18, "r²SCAN": 16}, "growth_of_its_distance_from_the_conduction_band_meV_per_GPa": {"HSE06": -12, "DD-r²SCAN": -10, "r²SCAN": -10}}], "agreement_of_the_methods": "Each of the defect's volumes and slopes has 3 methods. Of the 15 that aren't close to zero, they agree on every sign, and their range is a median 18% of the largest size. They agree on the order of the charges' volumes.", "series_in_HSE06": {"hydrostatic_pressure": {"volume_change_%": [-1.5, 0.0, 1.5], "pressure_GPa": [3.05, 0.0, -3.16], "band_gap_eV": [5.732, 5.718, 5.723], "charge_+3": {"change_in_formation_energy_meV": [87, 0, -152], "the_same_at_the_conduction_band_meV": [128, 0, -138], "mean_distance_from_C_to_its_1_nearest_H_Å": [1.077, 1.077, 1.077], "mean_distance_from_H_to_its_1_nearest_C_Å": [1.077, 1.077, 1.077]}, "charge_+1": {"change_in_formation_energy_meV": [43, 0, -47], "the_same_at_the_conduction_band_meV": [56, 0, -43], "mean_distance_from_H_to_its_1_nearest_C_Å": [1.083, 1.084, 1.086], "mean_distance_from_C_to_its_1_nearest_H_Å": [1.083, 1.084, 1.086]}, "charge_-1": {"change_in_formation_energy_meV": [135, 0, -113], "mean_distance_from_C_to_its_1_nearest_H_Å": [1.106, 1.106, 1.106], "mean_distance_from_H_to_its_1_nearest_C_Å": [1.106, 1.106, 1.106]}, "(+3/+1)_above_the_valence_band_eV": [2.541, 2.563, 2.615], "(+1/-1)_between_different_centres_above_the_valence_band_eV": [2.926, 2.881, 2.848]}, "biaxial_strain_on_(0 0 1)": {"strain_%": [-2.0, -1.0, 0.0, 1.0, 2.0], "stress_GPa": [-8.91, -4.41, 0.0, 4.24, 8.28], "volume_change_per_unit_strain": 1.08, "band_gap_eV": [5.882, 5.782, 5.718, 5.67, 5.63], "rise_of_the_valence_top_beyond_its_mean_slope_meV": [-37, -8, 0, -7, -28], "charge_+3": {"change_in_formation_energy_meV": [-68, 3, 0, -67, -193], "the_same_at_the_conduction_band_meV": [423, 194, 0, -212, -457], "mean_distance_from_C_to_its_1_nearest_H_Å": [1.075, 1.075, 1.077, 1.078, 1.079], "mean_distance_from_H_to_its_1_nearest_C_Å": [1.075, 1.075, 1.077, 1.078, 1.079]}, "charge_+1": {"change_in_formation_energy_meV": [184, 98, 0, -109, -227], "the_same_at_the_conduction_band_meV": [348, 162, 0, -157, -316], "mean_distance_from_H_to_its_1_nearest_C_Å": [1.079, 1.081, 1.084, 1.087, 1.09], "mean_distance_from_C_to_its_1_nearest_H_Å": [1.079, 1.081, 1.084, 1.087, 1.09]}, "charge_-1": {"change_in_formation_energy_meV": [241, 110, 0, -94, -174], "mean_distance_from_C_to_its_1_nearest_H_Å": [1.103, 1.105, 1.106, 1.107, 1.108], "mean_distance_from_H_to_its_1_nearest_C_Å": [1.103, 1.105, 1.106, 1.107, 1.108]}, "(+3/+1)_above_the_valence_band_eV": [2.689, 2.61, 2.563, 2.542, 2.545], "(+1/-1)_between_different_centres_above_the_valence_band_eV": [2.909, 2.886, 2.881, 2.888, 2.907]}, "uniaxial_stress_along_[1 0 0]": {"strain_%": [-1.0, 0.0, 1.0], "stress_GPa": [-2.48, 0.0, 2.59], "volume_change_per_unit_strain": 0.49, "band_gap_eV": [5.737, 5.718, 5.7], "charge_+3": {"change_in_formation_energy_meV": [-66, 0, 51], "the_same_at_the_conduction_band_meV": [-10, 0, -4], "mean_distance_from_C_to_its_1_nearest_H_Å": [1.077, 1.077, 1.076], "mean_distance_from_H_to_its_1_nearest_C_Å": [1.077, 1.077, 1.076]}, "charge_+1": {"change_in_formation_energy_meV": [5, 0, -4], "the_same_at_the_conduction_band_meV": [24, 0, -22], "mean_distance_from_H_to_its_1_nearest_C_Å": [1.084, 1.084, 1.085], "mean_distance_from_C_to_its_1_nearest_H_Å": [1.084, 1.084, 1.085]}, "charge_-1": {"change_in_formation_energy_meV": [53, 0, -49], "mean_distance_from_C_to_its_1_nearest_H_Å": [1.105, 1.106, 1.107], "mean_distance_from_H_to_its_1_nearest_C_Å": [1.105, 1.106, 1.107]}, "(+3/+1)_above_the_valence_band_eV": [2.598, 2.563, 2.535], "(+1/-1)_between_different_centres_above_the_valence_band_eV": [2.905, 2.881, 2.858]}}, "run_times": ["HSE06 relaxation and search for lower states of the perfect supercell, in the DFT code (144 atoms): 42 s on one H200.", "HSE06 relaxation and search for lower states, in the DFT code, 3 runs (145 atoms): 43 to 55 s each on one H200.", "HSE06 relaxations and searches for lower states under strain of the perfect supercell, in the DFT code, 2 runs (144 atoms): 76 to 92 s each on one H200.", "HSE06 relaxations and searches for lower states under strain of the perfect supercell, in the DFT code (144 atoms): 138 s on one H100.", "HSE06 relaxations and searches for lower states under strain, in the DFT code, 3 runs (145 atoms): 274 to 292 s each on one H200.", "DD-r²SCAN relaxation and search for lower states of the perfect supercell, in the DFT code (144 atoms): 56 s on one H200.", "DD-r²SCAN relaxation and search for lower states, in the DFT code (145 atoms): 64 s on one H100.", "DD-r²SCAN relaxation and search for lower states, in the DFT code, 2 runs (145 atoms): 58 to 74 s each on one H200.", "r²SCAN relaxation and search for lower states of the perfect supercell, in the DFT code (144 atoms): 178 s on 16 vCPUs (AMD EPYC).", "r²SCAN relaxation and search for lower states, in the DFT code, 3 runs (145 atoms): 214 to 270 s each on 16 vCPUs (AMD EPYC)."]}